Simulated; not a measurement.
{"formula": "Zr2NbGe", "space_group": "P4/mmm", "property": "plasma frequency and Fermi velocity", "method": {"name": "r²SCAN", "program": "The DFT code and BoltzTraP2 26.3.1", "known_error": "In our tests on 28 metals, its plasma frequencies missed the measured ones by 13% in the median and were mostly too high, most of all in the magnets Fe and FeSn, at 1.7 and 2.6 times the measured."}, "notes": ["BoltzTraP2 interpolated the bands from 600 irreducible k-points. The sums over the Fermi surface are at 300 K, without spin–orbit coupling. The plasma frequency is Drude's, unscreened. All electrons are taken to have one mean free path λ, which isn't calculated. Correlations that make electrons heavier are left out."], "structure": {"cell": {"a": 3.545, "c": 6.161}, "sites": [["Zr", "2g", 0, 0, 0.2604], ["Nb", "1c", 0.5, 0.5, 0], ["Ge", "1d", 0.5, 0.5, 0.5]], "relaxed_in": "r²SCAN", "starting_structure": "a guess, made by putting other elements into a known structure and scaling its cell"}, "values": {"plasma_frequency_eV": 3.84, "rms_fermi_velocity_1e5_m_per_s": 3.6, "resistivity_times_mean_free_path_1e-16_ohm_m2": 13.0, "lowest_plasma_frequency_eV": 3.24, "highest_plasma_frequency_eV": 4.1, "resistivity_times_mean_free_path_along_best_axis_1e-16_ohm_m2": 11.2, "resistivity_times_mean_free_path_along_worst_axis_1e-16_ohm_m2": 19.1}, "ground_state": {"method": "r²SCAN", "program": "dft", "energy_above_hull_meV_per_atom": 199, "magnetic_order": "none"}, "notes_on_the_results": {"notes": ["The plasma frequency is 4.10 eV in the ab plane and 3.24 along c, with a root mean square of 3.84. On their own k-mesh, these sums have 0.84 states per eV and atom at the Fermi level.", "The resistivity times λ is 11.2 × 10⁻¹⁶ Ω m² in the ab plane and 19.1 along c, with a harmonic mean of 13.0."]}, "run_times": {"this_property": ["r²SCAN single point with band energies, 5 runs (4 atoms, 576 k-points): from 7 s (bands at 105 k-points) to 17 s (bands at 600 k-points) on 4 vCPUs (AMD EPYC), summing to 64 s.", "BoltzTraP2, band interpolation and Boltzmann transport, 3 runs (4 atoms, 5 bands): from 4 s (105 irreducible k-points) to 5 s (600 irreducible k-points) on 4 vCPUs (AMD EPYC), summing to 14 s.", "Together these used 5.2 vCPU-minutes."]}}